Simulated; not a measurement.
{"property": "local vibrational modes of a defect", "host": "zircon, ZrSiO₄", "formula": "ZrSiO4", "defect": "an interstitial H paired with an interstitial H", "symbol": "H_i–H_i", "charge": "0", "space_group_of_the_host": "I4_1/amd", "series": ["Local modes of an interstitial H paired with another defect, in zircon, ZrSiO₄", "Local modes of H_i–H_i in zircon, ZrSiO₄, by charge", "Local modes of H_i–H_i(0) across hosts"], "method": "Every value is calculated by DFT, and not measured, in the plane-wave PAW program VASP 6.6.1, and is in the meta-GGA r²SCAN unless it's under another method's name. The cell has 96 sites, on the lattice of r²SCAN in our DFT code, with one mean-value k-point, a cutoff of 500 eV and the PAW files H_GW, O_GW_new, Si and Zr_sv_GW. Each run began with a rough one in PBEsol. The form and spin that it starts from were the lowest at this charge in HSE06, in a search of many sites, shapes and spins in our DFT code, on an earlier build, in which this charge is stable for some Fermi levels. That leaves out states whose carrier spreads into the host's bands. Such a search misses a lower form in about 4% of cases. r²SCAN relaxed that start, and moved each light atom (H#2 and H#1) by ±0.02 Å along three axes. The other force constants began as the perfect supercell's in r²SCAN, with guessed springs for new bonds. Those that a local mode needs were then calculated, by further moves along it, until at least 95% of it lay along calculated moves. That analysis is by our own code. To compare methods, the screened hybrid HSE06 and the GGAs PBEsol and RPBE were each set to relax the defect in that cell, and to move it there along the highest of those modes, up to three (only the highest of a degenerate set), allowing for a small change in their shape. All keep that one lattice. Each method's own would change its values. A stretch's anharmonic levels solve Schrödinger's equation on r²SCAN's curve along that mode alone. That leaves out its coupling to bends, rotation and the neighbours' own motion, which matters most for H between two atoms or in a strong hydrogen bond. There is no dispersion term, spin–orbit coupling, temperature or zero-point expansion of the lattice.", "lab_check": "For modes of H, r²SCAN passed a check against 43 measured lines, mostly stretches, in Si, Ge, III–V and II–VI compounds and oxides. Taking the anharmonic fundamental where one is given, it was 3.3% off on average and 12% at worst, and its changes between defects in one host were 15% off, with the right sign in all 61 that were over 3%. Ten of those stretches have only a harmonic value, which was 5% too high on average. With the same anharmonic shifts, HSE06 was about 4% off (mostly too high), PBEsol 6% (mostly too low) and RPBE 3%. Over both H and heavier atoms, 45 isotope shifts were 4.6% off. Most of the measured lines were read in abstracts, reviews and tables, and no mode in a gap of the host's bands was among them.", "known_error": "In 95 defects in oxides, nitrides and other crystals with wide gaps, a cell of about twice this size changed local modes by 0.5% on average and 2.6% at most, but for one that relaxed otherwise. A 2×2×2 k-mesh changed those of about 120 defects by 0.2% on average and 3% at most. Harder PAW files at 950 eV changed 115 defects' modes by 0.5% on average and 7% at most. Moving every atom changed three defects' by at most 0.2%. A mode near a band's edge can count as local in one cell and not in another, and one can be missed if it's weakly localised, above all in a gap, or if it lies mostly on a displaced neighbour. Under 1,000 cm⁻¹ HSE06's values, which come from its forces, are now and then rough. ", "definitions": "A local mode here lies outside the perfect crystal's phonon bands (over 1% above their top, or in a gap and 2.5% clear of them), and has at least 30% of its kinetic energy on the light atoms and their neighbours. The defect's other atoms may have modes of their own, which are given apart, and only where they were calculated and lie over 2% above the bands. The point group is that of the atoms within about 3 Å of the defect, to 0.05 Å. Modes that it makes degenerate are given as one, at their mean, since the cell's shape and its k-points can split them, and can lower the point group too. Wavenumbers are harmonic unless they're called anharmonic, and are for each element's commonest isotope. Whether a mode shows in infrared absorption or Raman scattering isn't calculated. A light atom's force constants and own wavenumbers are with every other atom held, along its three principal axes, and aren't lines of a spectrum. Its quartiles are those of the wavenumbers among which its kinetic energy along that axis is shared once all atoms move. Inside the host's bands these are rough, since they rest mostly on the perfect crystal's force constants, and are no sharp lines. A small v is a vacancy.", "structure_in_r²SCAN": {"shape": "One H lies between the sites, with 1 H at 0.73 Å, 4 O at 1.92 to 2.28 Å and 1 Zr at 2.21 Å. One H lies between the sites, with 1 H at 0.73 Å, 4 O at 1.92 to 2.28 Å and 1 Zr at 2.21 Å. Those two atoms are 0.73 Å apart.", "point_group": "C2", "atoms_Å": {"H#1": "0.000 0.000 0.000", "H#2": "-0.180 -0.179 -0.686", "Zr#3": "-1.631 1.452 -0.342"}, "largest_force_left_eV/Å": 0.004}, "electrons_in_r²SCAN": {"net_spin_μB": 0, "least_gap_within_one_spin_at_the_k_point_eV": 4.91, "energies_of_other_net_spins_above_it_unrelaxed_eV": {"2 μB": 5.11}}, "top_of_the_host's_phonon_bands_in_r²SCAN": "1104 cm⁻¹, from the force constants of a perfect cell of 180 sites. Those lack the long-range field of the longest longitudinal optical waves, which may lie higher, or in a gap. Without that field a gap among the optical bands can also close, and a mode in it then isn't listed.", "local_modes": [{"r²SCAN_wavenumber_cm⁻¹": 4433, "degeneracy": 1, "lies": "302% above the host's phonon bands", "motion": "It mainly stretches H#1–H#2.", "shares_of_its_kinetic_energy": {"H#1": 0.5, "H#2": 0.5}, "moves_for_a_longest_of_1": {"H#1": "0.26 0.24 0.94", "H#2": "-0.24 -0.26 -0.94"}, "changes_of_bonds_with_those_moves": {"H#1–H#2": 2.0, "H#2–Zr#3": 0.18, "H#1–Zr#3": 0.18}, "direction_of_H#2's_move": "20° from the c axis", "isotopes_in_r²SCAN": [{"change": "D in place of H at H#2 and H#1", "wavenumber_cm⁻¹": 3136, "shift_cm⁻¹": -1297.1, "ratio_of_H's_to_D's": 1.414}], "anharmonic_in_r²SCAN": {"fundamental_cm⁻¹": 4202, "change_from_the_harmonic_%": -5.2, "first_overtone_cm⁻¹": 8169, "fundamental_with_D_cm⁻¹": 3021, "ratio_of_H's_to_D's": 1.391, "change_in_H#1–H#2_in_Å_and_energy_in_eV": ["-0.313 4.333", "-0.156 0.655", "0.000 0.000", "0.156 0.324", "0.313 0.981", "0.469 1.709", "0.625 2.405"]}, "by_method_cm⁻¹": {"r²SCAN": 4433, "HSE06": 4436, "PBEsol": 4112, "RPBE": 4343}, "methods'_range_as_%_of_their_mean": 7.5}, {"r²SCAN_wavenumber_cm⁻¹": 1177, "degeneracy": 1, "lies": "7% above the host's phonon bands", "motion": "The H₂ molecule mainly rattles as a whole.", "shares_of_its_kinetic_energy": {"H#1": 0.47, "H#2": 0.46}, "moves_for_a_longest_of_1": {"H#1": "0.93 0.36 0.10", "H#2": "0.37 0.92 0.10"}, "changes_of_bonds_with_those_moves": {"H#2–Zr#3": -0.45, "H#1–Zr#3": 0.46}, "direction_of_H#1's_move": "84° from the c axis", "isotopes_in_r²SCAN": [{"change": "D in place of H at H#2 and H#1", "no_value": "It then mixes with other modes, or no longer counts as local."}], "by_method_cm⁻¹": {"r²SCAN": 1177, "HSE06": 1192, "PBEsol": 1149, "RPBE": 1146}, "methods'_range_as_%_of_their_mean": 3.9}], "light_atoms_in_r²SCAN": [{"atom": "H#2", "neighbours_Å": {"H#1": 0.732, "Zr#3": 2.21}, "angle_between_them_°": 80, "principal_axes": [{"axis": "-0.24 -0.27 -0.93", "force_constant_eV/Å²": 37.3, "own_wavenumber_cm⁻¹": 3171}, {"axis": "0.48 -0.87 0.13", "force_constant_eV/Å²": 3.67, "own_wavenumber_cm⁻¹": 995}, {"axis": "-0.84 -0.42 0.34", "force_constant_eV/Å²": 2.32, "own_wavenumber_cm⁻¹": 791}], "harmonic_zero_point_energy_saved_by_D_meV": 74}, {"atom": "H#1", "neighbours_Å": {"H#2": 0.732, "Zr#3": 2.21}, "angle_between_them_°": 80, "principal_axes": [{"axis": "-0.28 -0.24 -0.93", "force_constant_eV/Å²": 37.3, "own_wavenumber_cm⁻¹": 3171}, {"axis": "-0.86 0.49 0.13", "force_constant_eV/Å²": 3.69, "own_wavenumber_cm⁻¹": 997}, {"axis": "-0.42 -0.84 0.34", "force_constant_eV/Å²": 2.31, "own_wavenumber_cm⁻¹": 789}], "harmonic_zero_point_energy_saved_by_D_meV": 74}], "bonds_by_method_Å": {"H#1–H#2": {"r²SCAN": 0.732, "HSE06": 0.736, "PBEsol": 0.761, "RPBE": 0.738}}, "host_crystal": {"primitive_cell_Å": ["3.3114 3.3114 2.9940", "-3.3114 -3.3114 2.9940", "3.3114 -3.3114 -2.9940"], "supercell_matrices": {"96 sites": [[2, 0, 0], [0, 2, 0], [0, 0, 2]]}}, "run_times": ["r²SCAN relaxation, force constants and local modes, in VASP, in the small cell (98 atoms): 3,488 s on 16 vCPUs (AMD EPYC).", "HSE06 relaxation and displacements, in VASP, in the small cell (98 atoms): 5,638 s on 32 vCPUs (AMD EPYC).", "PBEsol relaxation and displacements, in VASP, in the small cell (98 atoms): 755 s on 16 vCPUs (Intel Xeon).", "RPBE relaxation and displacements, in VASP, in the small cell (98 atoms): 589 s on 16 vCPUs (AMD EPYC).", "r²SCAN single point at another spin, in VASP, in the small cell (98 atoms): 733 s on 16 vCPUs (AMD EPYC)."]}